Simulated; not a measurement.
{"material": "I4₁/amd TiO₂(101) on C2/c LaNbO₄(010)", "family": "junctions of semiconductors and insulators", "design": {"substrate": "LaNbO4", "film": "TiO2 I4_1/amd", "fit": 1}, "method": "One abrupt interface between two stoichiometric slabs in vacuum, at 0 K, with the film strained to the substrate. Indices are on the axes of each space group's standard setting. Each crystal was relaxed beforehand in r²SCAN+rVV10 in VASP. The learned potential PET-MAD ranked its faces and endings, and with D3 chose the arrangement, and but for magnetic metals and some other magnets set the film's thinning and inner displacements and each slab's far face, which DFT holds as they are. r²SCAN+rVV10 in our DFT code (PAW, 480 eV, dipole correction) relaxed up to 6 Å on each side of the interface, and the same atoms of each slab alone, for up to three pairs of endings. The values are those of the pair with the highest work of separation less the cost of its two cuts, which is the potential's less what the bare slabs gain in DFT. Band edges are those of the unstrained bulk crystals in HSE06, plus any spin–orbit shift from r²SCAN in VASP, lined up by the atoms' potentials in each slab's middle, and followed to the interface along any field there.", "check_against_measurements": {"summary": "The valence offsets were compared with published measurements on 103 pairs, whatever face was measured, and the conduction offsets on 40, many of them derived from measured gaps. They were 0.91 and 0.93 eV off (root mean square). Half of the valence offsets were within 0.38 eV, but 19 missed by over 1 eV, and the worst by 3.9 eV. Sorted afterwards, those with a face that is said to be made neutral by a partly filled plane, or with a warning of a field, did no better than predicting no change, and those with a gap of over 6 eV were about 1.2 eV off. The work and the dipole are unchecked. About a fifth of the library was added after this comparison: most of its magnets, ordered alloys and semimetals, every crystal of over 24 atoms, and those with Pr, Nd or a noble gas.", "properties": {"valence offset": {"bar": "missed, with a mean error in a change of 0.92 eV, against a bar of 0.35 and 1.76 for predicting no change", "least_change_taken_as_resolved": "0.95 eV"}, "conduction offset": {"bar": "missed, with a mean error in a change of 0.70 eV, against a bar of 0.35 and 1.42 for predicting no change", "least_change_taken_as_resolved": "0.95 eV"}}}, "known_limit": "Our DFT code often warns that a k-mesh, which is shifted off Γ, lacks the crystal's symmetry. For 107 bulk crystals with that warning, the HSE06 gaps were within 0.1 eV of VASP's. Its effect on the slabs is untested.", "warnings": ["Nothing tests how far the two crystals would react in time, or whether this interface could be grown. Other faces, endings or oxygen contents can give very different values."], "caution": "Some of these results are doubtful; see the notes after them.", "substrate": {"formula": "LaNbO4", "space_group": "C2/c", "lattice_lengths_A": [7.321, 11.467, 5.193], "face": "(010)", "cells_in_the_ending": 1, "outer_planes_before_relaxing": "O₂, La at 0.9 Å, Nb at 1.2 Å, O₂ at 2.0 Å", "on_the_relaxed_bare_face": "each element's outermost atom lies at a depth of 0.0 Å for O, 0.9 Å for La and 1.1 Å for Nb", "hse06_gap_eV": 5.26, "r2scan_rvv10_gap_without_spin_orbit_coupling_eV": 4.21, "spin_orbit_coupling_included": true, "bare_ionisation_energy_eV": 7.89, "bare_electron_affinity_eV": 2.63}, "film": {"formula": "TiO2", "space_group": "I4_1/amd", "lattice_lengths_A": [3.785, 3.785, 9.516], "face": "(101)", "cells_in_the_ending": 1, "outer_planes_before_relaxing": "O, TiO at 0.8 Å, TiO at 1.5 Å, O at 2.3 Å", "on_the_relaxed_bare_face": "each element's outermost atom lies at a depth of 0.0 Å for O and 0.8 Å for Ti", "note": "The lattice lengths are the unstrained crystal's, and the bare levels the strained film's.", "hse06_gap_eV": 3.59, "r2scan_rvv10_gap_without_spin_orbit_coupling_eV": 2.48, "spin_orbit_coupling_included": false, "bare_ionisation_energy_eV": 8.49, "bare_electron_affinity_eV": 4.9}, "fit": "3 cells of TiO₂(101) on 2 of LaNbO₄(010), with [13-1] along [100], in 57.6 Å² and 204 atoms; the film is strained by +3.6% and −4.5% in the plane and +0.4% along its normal", "values": {"valence_offset_eV": 0.36, "conduction_offset_eV": -1.31, "work_of_separation_J_per_m2": 1.05, "shortest_distance_across_A": 1.98, "interface_dipole_eV": 0.96, "alignment": "straddling (type I), with the lower conduction edge in TiO₂ and the higher valence edge in TiO₂"}, "standard_errors": {}, "definitions": {"valence_offset_eV": "The film's valence edge less the substrate's.", "conduction_offset_eV": "The film's conduction edge less the substrate's.", "work_of_separation_J_per_m2": "The energy to part the interface into two relaxed slabs, with the film still strained.", "shortest_distance_across_A": "The shortest distance between an atom of the substrate and one of the film.", "interface_dipole_eV": "How far joining raises the film's levels against the substrate's, from where a common vacuum level puts them."}, "search": ["the learned potential PET-MAD, with D3's dispersion, relaxed 32 placings, and has a work of separation of 1.08 J/m² for this one", "LaNbO₄ ends, before relaxing and in one cell of its face, in O₂, La at 0.9 Å, Nb at 1.2 Å, O₂ at 2.0 Å", "TiO₂ ends, before relaxing and in one cell of its face, in O, TiO at 0.8 Å, TiO at 1.5 Å, O at 2.3 Å"], "other_endings": [], "bonding": "shortest distance across 1.98 Å (Ti–O, the film's atom first); contacts within 1.17 times their covalent radii and 0.7 Å of both atoms' shortest: Ti–O 5.2 per nm² at 1.98–2.38 Å, O–La 5.2 per nm² at 2.34–2.66 Å", "structure": {"cell_A": [[-4.784, 5.542, 0.0], [-5.601, -5.542, 0.0], [0.0, 0.0, 56.0]], "symbols": "O O La Nb O O O O Nb La O O O O La Nb O O O O Nb La O O O O La Nb O O O O Nb La O O O O La Nb O O O O Nb La O O O O La Nb O O O O Nb La O O O O La Nb O O O O Nb La O O O O La Nb O O O O Nb La O O O O La Nb O O O O Nb La O O O Ti O O Ti O O Ti O O Ti O O Ti O O Ti O O Ti O O Ti O O Ti O O Ti O O Ti O O Ti O O Ti O O Ti O O Ti O O Ti O O Ti O O Ti O O Ti O O Ti O O Ti O O Ti O O Ti O O Ti O O Ti O O Ti O O Ti O O Ti O O Ti O O Ti O O Ti O O Ti O O Ti O O Ti O O Ti O O Ti O", "substrate_atoms": 96, "positions_from_the_learned_potential_A": [[-5.53, -1.07, 6.56], [-2.26, 1.09, 6.56], [-3.69, 2.78, 7.44], [-1.3, 0.01, 7.67], [-7.73, -1.26, 8.46], [-5.65, -4.27, 8.46], [-2.73, 1.34, 9.27], [-4.65, 4.21, 9.27], [-9.09, 0.0, 10.03], [-6.69, -2.77, 10.36], [-5.08, 0.82, 11.2], [-7.91, -0.82, 11.2], [-2.51, 1.94, 12.24], [-4.87, 3.6, 12.24], [-1.3, 0.0, 13.11], [-3.69, 2.77, 13.41], [-4.82, 1.46, 14.22], [-8.16, -1.46, 14.22], [-5.56, -1.46, 14.96], [-2.23, 1.46, 14.96], [-6.69, -2.77, 15.78], [-9.09, -0.0, 16.08], [-7.87, -1.94, 16.95], [-5.52, -3.6, 16.95], [-5.31, -0.83, 17.97], [-2.48, 0.83, 17.97], [-3.69, 2.77, 18.84], [-1.3, 0.0, 19.14], [-7.63, -1.31, 19.96], [-5.76, -4.23, 19.96], [-2.76, 1.31, 20.7], [-4.62, 4.23, 20.7], [-9.09, -0.0, 21.51], [-6.69, -2.77, 21.81], [-5.07, 0.83, 22.68], [-7.91, -0.83, 22.68], [-2.56, 1.92, 23.76], [-4.88, 3.52, 23.79], [-1.29, -0.03, 24.56], [-3.7, 2.73, 25.0], [-4.98, 1.5, 25.9], [-8.02, -1.53, 25.67], [-5.38, -1.51, 26.34], [-2.39, 1.41, 26.42], [-6.57, -2.93, 27.0], [-8.77, -0.04, 27.61], [-7.41, -1.98, 28.38], [-5.54, -3.91, 28.09], [-5.12, 4.47, 6.56], [-7.45, 1.09, 6.56], [-4.1, -2.77, 7.44], [-6.49, 0.01, 7.67], [-2.54, -1.26, 8.46], [-5.24, 1.27, 8.46], [-7.92, 1.34, 9.27], [-5.06, -1.33, 9.27], [-3.89, 0.0, 10.03], [-6.29, 2.77, 10.36], [-5.49, -4.72, 11.2], [-2.71, -0.82, 11.2], [-7.71, 1.94, 12.24], [-5.28, -1.94, 12.24], [-6.49, 0.0, 13.11], [-4.1, -2.77, 13.41], [-5.23, -4.08, 14.22], [-2.96, -1.46, 14.22], [-5.15, 4.08, 14.96], [-7.42, 1.46, 14.96], [-6.29, 2.77, 15.78], [-3.89, -0.0, 16.08], [-2.68, -1.94, 16.95], [-5.11, 1.94, 16.95], [-4.91, 4.71, 17.97], [-7.67, 0.83, 17.97], [-4.1, -2.77, 18.84], [-6.49, 0.0, 19.14], [-2.43, -1.31, 19.96], [-5.36, 1.31, 19.96], [-7.95, 1.31, 20.7], [-5.03, -1.31, 20.7], [-3.89, -0.0, 21.51], [-6.29, 2.77, 21.81], [-5.48, -4.71, 22.68], [-2.72, -0.83, 22.68], [-7.74, 1.97, 23.58], [-5.26, -1.88, 23.63], [-6.48, 0.02, 24.54], [-4.09, -2.76, 24.81], [-5.39, -4.01, 25.46], [-2.81, -1.53, 25.73], [-4.91, 3.98, 26.46], [-7.68, 1.58, 26.14], [-6.41, 2.87, 27.03], [-4.01, -0.06, 27.76], [-2.07, -1.36, 28.3], [-6.52, 1.39, 28.32], [-8.43, 1.3, 49.44], [-6.8, 1.4, 48.62], [-6.11, 3.22, 48.87], [-4.85, 1.3, 48.0], [-4.26, 3.13, 48.01], [-7.73, 1.41, 47.1], [-4.62, 3.12, 45.97], [-8.19, 1.41, 45.18], [-2.82, -2.31, 45.05], [-6.28, 1.3, 44.51], [-5.72, 3.13, 44.35], [-4.44, -4.12, 43.62], [-6.07, 3.1, 42.44], [-4.24, 3.25, 41.71], [-4.23, -2.31, 41.55], [-7.7, 1.3, 40.98], [-7.14, 3.13, 40.82], [-5.32, 3.27, 40.09], [-2.7, -2.44, 38.91], [-5.66, 3.25, 38.17], [-5.38, 1.38, 38.02], [-4.33, -4.24, 37.45], [-3.78, -2.42, 37.29], [-6.74, 3.27, 36.56], [-4.12, -2.44, 35.37], [-7.08, 3.25, 34.64], [-6.77, 1.39, 34.5], [-5.2, 3.15, 33.88], [-4.91, 1.26, 33.76], [-3.39, -2.28, 33.03], [-5.19, 1.2, 31.87], [-3.73, -2.26, 31.07], [-8.3, 1.42, 30.68], [-6.53, 3.12, 30.65], [-6.22, 1.32, 30.27], [-4.39, 1.44, 29.56], [-3.37, -0.54, 49.44], [-1.74, -0.45, 48.62], [-6.65, -4.17, 48.87], [-4.58, 5.0, 48.0], [-4.81, -4.26, 48.01], [-2.67, -0.44, 47.1], [-5.16, -4.27, 45.97], [-3.13, -0.44, 45.18], [-2.55, 1.39, 45.05], [-1.22, -0.54, 44.51], [-6.27, -4.26, 44.35], [-4.17, -0.42, 43.62], [-6.61, -4.28, 42.44], [-4.79, -4.14, 41.71], [-3.96, 1.38, 41.55], [-2.64, -0.54, 40.98], [-2.09, 1.28, 40.82], [-5.86, -4.12, 40.09], [-2.43, 1.26, 38.91], [-6.21, -4.14, 38.17], [-5.1, 5.08, 38.02], [-4.06, -0.54, 37.45], [-3.5, 1.28, 37.29], [-1.68, 1.43, 36.56], [-3.85, 1.26, 35.37], [-2.02, 1.4, 34.64], [-1.73, -0.47, 34.51], [-5.75, -4.23, 33.99], [-4.67, 4.97, 33.82], [-3.06, 1.4, 33.06], [-5.01, 5.08, 31.91], [-3.33, 1.43, 31.12], [-3.05, -0.45, 30.99], [-1.56, 1.29, 30.17], [-1.17, -0.62, 30.35], [-4.26, 4.86, 29.59], [-3.1, 3.15, 49.44], [-7.07, -2.3, 48.62], [-6.38, -0.48, 48.87], [-5.12, -2.39, 48.0], [-4.54, -0.57, 48.01], [-8.0, -2.29, 47.1], [-4.89, -0.57, 45.97], [-2.86, 3.26, 45.18], [-7.88, -0.46, 45.05], [-6.55, -2.39, 44.51], [-6.0, -0.57, 44.35], [-3.9, 3.27, 43.62], [-6.34, -0.59, 42.44], [-4.52, -0.44, 41.71], [-9.29, -0.46, 41.55], [-7.97, -2.39, 40.98], [-7.41, -0.57, 40.82], [-5.59, -0.42, 40.09], [-7.76, -0.59, 38.91], [-5.93, -0.44, 38.17], [-5.65, -2.31, 38.02], [-3.79, 3.15, 37.45], [-8.83, -0.57, 37.29], [-7.01, -0.42, 36.56], [-9.18, -0.59, 35.37], [-7.35, -0.44, 34.64], [-7.1, -2.3, 34.45], [-5.48, -0.56, 33.92], [-5.19, -2.43, 33.75], [-8.43, -0.31, 33.04], [-5.54, -2.55, 31.82], [-8.71, -0.42, 31.16], [-8.33, -2.29, 31.1], [-6.88, -0.47, 30.46], [-6.52, -2.38, 30.19], [-4.8, -1.82, 29.56]], "relaxed_positions_A": [[-5.53, -1.07, 6.56], [-2.26, 1.09, 6.56], [-3.69, 2.78, 7.44], [-1.3, 0.01, 7.67], [-7.73, -1.26, 8.46], [-5.65, -4.27, 8.46], [-2.73, 1.34, 9.27], [-4.65, 4.21, 9.27], [-9.09, 0.0, 10.03], [-6.69, -2.77, 10.36], [-5.08, 0.82, 11.2], [-7.91, -0.82, 11.2], [-2.51, 1.94, 12.24], [-4.87, 3.6, 12.24], [-1.3, 0.0, 13.11], [-3.69, 2.77, 13.41], [-4.82, 1.46, 14.22], [-8.16, -1.46, 14.22], [-5.56, -1.46, 14.96], [-2.23, 1.46, 14.96], [-6.69, -2.77, 15.78], [-9.09, 0.0, 16.08], [-7.87, -1.94, 16.95], [-5.52, -3.6, 16.95], [-5.31, -0.83, 17.97], [-2.48, 0.83, 17.97], [-3.69, 2.77, 18.84], [-1.3, 0.0, 19.14], [-7.63, -1.31, 19.96], [-5.76, -4.23, 19.96], [-2.76, 1.31, 20.7], [-4.62, 4.23, 20.7], [-9.09, 0.0, 21.51], [-6.69, -2.77, 21.81], [-5.07, 0.83, 22.68], [-7.91, -0.83, 22.68], [-2.57, 1.92, 23.77], [-4.87, 3.53, 23.8], [-1.3, -0.02, 24.56], [-3.7, 2.73, 25.01], [-5.0, 1.5, 25.9], [-8.01, -1.54, 25.69], [-5.37, -1.51, 26.35], [-2.4, 1.41, 26.43], [-6.57, -2.94, 27.01], [-8.78, -0.06, 27.63], [-7.38, -1.97, 28.41], [-5.56, -3.92, 28.12], [-5.12, 4.47, 6.56], [-7.45, 1.09, 6.56], [-4.1, -2.77, 7.44], [-6.49, 0.01, 7.67], [-2.54, -1.26, 8.46], [-5.24, 1.27, 8.46], [-7.92, 1.34, 9.27], [-5.06, -1.33, 9.27], [-3.89, 0.0, 10.03], [-6.29, 2.77, 10.36], [-5.49, -4.72, 11.2], [-2.71, -0.82, 11.2], [-7.71, 1.94, 12.24], [-5.28, -1.94, 12.24], [-6.49, 0.0, 13.11], [-4.1, -2.77, 13.41], [-5.23, -4.08, 14.22], [-2.96, -1.46, 14.22], [-5.15, 4.08, 14.96], [-7.42, 1.46, 14.96], [-6.29, 2.77, 15.78], [-3.89, 0.0, 16.08], [-2.68, -1.94, 16.95], [-5.11, 1.94, 16.95], [-4.91, 4.71, 17.97], [-7.67, 0.83, 17.97], [-4.1, -2.77, 18.84], [-6.49, 0.0, 19.14], [-2.43, -1.31, 19.96], [-5.36, 1.31, 19.96], [-7.95, 1.31, 20.7], [-5.03, -1.31, 20.7], [-3.89, 0.0, 21.51], [-6.29, 2.77, 21.81], [-5.48, -4.71, 22.68], [-2.72, -0.83, 22.68], [-7.74, 1.97, 23.6], [-5.25, -1.87, 23.64], [-6.49, 0.02, 24.55], [-4.09, -2.75, 24.82], [-5.4, -4.0, 25.48], [-2.8, -1.53, 25.74], [-4.9, 3.97, 26.49], [-7.7, 1.59, 26.19], [-6.41, 2.87, 27.05], [-4.01, -0.06, 27.77], [-2.07, -1.36, 28.31], [-6.48, 1.41, 28.34], [-8.44, 1.3, 49.49], [-6.81, 1.4, 48.66], [-6.12, 3.22, 48.92], [-4.86, 1.3, 48.05], [-4.28, 3.13, 48.06], [-7.74, 1.41, 47.14], [-4.63, 3.12, 46.02], [-8.2, 1.41, 45.23], [-2.83, -2.31, 45.09], [-6.29, 1.3, 44.56], [-5.74, 3.13, 44.4], [-4.45, -4.11, 43.67], [-6.08, 3.11, 42.49], [-4.25, 3.25, 41.75], [-4.24, -2.31, 41.6], [-7.71, 1.3, 41.03], [-7.15, 3.13, 40.87], [-5.33, 3.28, 40.14], [-2.71, -2.44, 38.95], [-5.67, 3.25, 38.22], [-5.39, 1.38, 38.06], [-4.34, -4.24, 37.49], [-3.79, -2.41, 37.33], [-6.75, 3.28, 36.6], [-4.13, -2.44, 35.42], [-7.09, 3.25, 34.69], [-6.78, 1.39, 34.54], [-5.21, 3.15, 33.93], [-4.92, 1.27, 33.8], [-3.4, -2.29, 33.07], [-5.19, 1.22, 31.91], [-3.71, -2.26, 31.11], [-8.29, 1.41, 30.74], [-6.53, 3.12, 30.64], [-6.2, 1.32, 30.3], [-4.37, 1.4, 29.61], [-3.38, -0.54, 49.49], [-1.75, -0.45, 48.66], [-6.66, -4.17, 48.92], [-4.59, 5.0, 48.05], [-4.82, -4.26, 48.06], [-2.68, -0.44, 47.14], [-5.17, -4.26, 46.02], [-3.14, -0.44, 45.23], [-2.56, 1.39, 45.09], [-1.24, -0.54, 44.56], [-6.28, -4.26, 44.4], [-4.18, -0.42, 43.67], [-6.62, -4.28, 42.49], [-4.8, -4.14, 41.75], [-3.97, 1.38, 41.6], [-2.65, -0.54, 41.03], [-2.1, 1.28, 40.87], [-5.87, -4.11, 40.14], [-2.44, 1.26, 38.95], [-6.22, -4.14, 38.22], [-5.12, 5.08, 38.06], [-4.07, -0.54, 37.49], [-3.52, 1.28, 37.33], [-1.69, 1.43, 36.6], [-3.86, 1.26, 35.42], [-2.04, 1.41, 34.69], [-1.74, -0.48, 34.54], [-5.76, -4.23, 34.03], [-4.67, 4.97, 33.86], [-3.07, 1.4, 33.1], [-5.01, 5.06, 31.94], [-3.31, 1.43, 31.17], [-3.04, -0.45, 31.05], [-1.55, 1.29, 30.21], [-1.16, -0.61, 30.37], [-4.24, 4.86, 29.62], [-3.11, 3.15, 49.49], [-7.08, -2.29, 48.66], [-6.39, -0.48, 48.92], [-5.13, -2.39, 48.05], [-4.55, -0.57, 48.06], [-8.01, -2.29, 47.14], [-4.9, -0.57, 46.02], [-2.87, 3.26, 45.23], [-7.89, -0.46, 45.09], [-6.56, -2.39, 44.56], [-6.01, -0.57, 44.4], [-3.91, 3.28, 43.67], [-6.35, -0.59, 42.49], [-4.53, -0.44, 41.75], [-9.3, -0.46, 41.6], [-7.98, -2.39, 41.03], [-7.43, -0.57, 40.87], [-5.6, -0.42, 40.14], [-7.77, -0.59, 38.95], [-5.95, -0.44, 38.22], [-5.66, -2.31, 38.06], [-3.8, 3.15, 37.49], [-8.84, -0.57, 37.33], [-7.02, -0.42, 36.6], [-9.19, -0.59, 35.42], [-7.36, -0.44, 34.69], [-7.11, -2.3, 34.49], [-5.49, -0.56, 33.95], [-5.2, -2.43, 33.79], [-8.44, -0.32, 33.09], [-5.54, -2.53, 31.85], [-8.7, -0.42, 31.2], [-8.32, -2.3, 31.13], [-6.87, -0.47, 30.47], [-6.5, -2.38, 30.21], [-4.77, -1.83, 29.59]], "largest_force_eV_per_A": 0.023}, "notes_on_the_results": {"warnings": ["The slab of TiO₂ carries a field, by which its levels are put 0.20 eV lower at the interface than in its middle. The values are less sure for that.", "The joined cell has rearranged, moving an atom of O in LaNbO₄ by 1.5 Å, and another search could end elsewhere."]}, "run_times": ["structure search with the learned potential PET-MAD and D3 (204 atoms): 576 s on 16 vCPUs (AMD EPYC).", "r²SCAN+rVV10 potentials and edges of a bulk crystal in our DFT code, 2 runs (6 to 12 atoms): 7 s each on 16 vCPUs (AMD EPYC, Intel Xeon).", "HSE06 band edges of a bulk crystal in our DFT code, 2 runs (6 to 12 atoms): 8 to 18 s each on 16 vCPUs (AMD EPYC, Intel Xeon).", "r²SCAN+rVV10 relaxation of a slab in our DFT code, 3 runs (96 to 204 atoms): 53 to 343 s each on 16 vCPUs (AMD EPYC, Intel Xeon).", "r²SCAN+rVV10 single point of a slab in our DFT code, 3 runs (96 to 204 atoms): 69 to 438 s each on 16 vCPUs (AMD EPYC, Intel Xeon)."]}